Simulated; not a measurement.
{"material": "Pm-3m SrTiO₃(100) on I4₁/a BaMoO₄(001)", "family": "junctions of semiconductors and insulators", "design": {"substrate": "BaMoO4", "film": "SrTiO3", "fit": 1}, "method": "One abrupt interface between two stoichiometric slabs in vacuum, at 0 K, with the film strained to the substrate. Each crystal was relaxed beforehand in r²SCAN+rVV10 in VASP. The learned potential PET-MAD ranked its faces and endings, and with D3 chose the arrangement, and but for a ferromagnet set the film's thinning and inner displacements and each slab's far face, which DFT holds as they are. r²SCAN+rVV10 in our DFT code (PAW, 480 eV, dipole correction) relaxed up to 6 Å on each side of the interface, and the same atoms of each slab alone, for up to three pairs of endings. The values are those of the pair with the highest work of separation less what its two cuts cost in the potential. Band edges are those of the unstrained bulk crystals in HSE06, plus any spin–orbit shift from r²SCAN in VASP, lined up by the atoms' potentials in each slab's middle, and followed to the interface along any field there.", "check_against_measurements": {"summary": "The valence offsets were compared with published measurements on 103 pairs, whatever face was measured, and the conduction offsets on 40, many of them derived from measured gaps. They were 0.91 and 0.93 eV off (root mean square). Half of the valence offsets were within 0.38 eV, but 19 missed by over 1 eV, and the worst by 3.9 eV. Sorted afterwards, those with a face that is said to be made neutral by a partly filled plane, or with a warning of a field, did no better than predicting no change, and those with a gap of over 6 eV were about 1.2 eV off. The work and the dipole are unchecked. About a fifth of the library was added after this comparison: most of its magnets, ordered alloys and semimetals, every crystal of over 24 atoms, and those with Pr, Nd or a noble gas.", "properties": {"valence offset": {"bar": "missed, with a mean error in a change of 0.92 eV, against a bar of 0.35 and 1.76 for predicting no change", "least_change_taken_as_resolved": "0.95 eV"}, "conduction offset": {"bar": "missed, with a mean error in a change of 0.70 eV, against a bar of 0.35 and 1.42 for predicting no change", "least_change_taken_as_resolved": "0.95 eV"}}}, "known_limit": "Where a line on other endings gives only their values, their warnings weren't printed. Such an ending may have a field, charge in its bands, next to no gap or rearranged atoms, as about half of those in a test of junctions did. Our DFT code often warns that a k-mesh, which is shifted off Γ, lacks the crystal's symmetry. For 107 bulk crystals with that warning, the HSE06 gaps were within 0.1 eV of VASP's. Its effect on the slabs is untested.", "warnings": ["Nothing tests whether the two crystals would react, or whether this interface could be grown. Other faces, endings or oxygen contents can give very different values."], "substrate": {"formula": "BaMoO4", "space_group": "I4_1/a", "lattice_lengths_A": [5.588, 5.588, 12.626], "face": "(001)", "cells_in_the_ending": 1, "outer_planes_before_relaxing": "O₂, BaMo at 1.0 Å, O₂ at 2.0 Å", "hse06_gap_eV": 5.52, "spin_orbit_coupling_included": true, "bare_ionisation_energy_eV": 7.99, "bare_electron_affinity_eV": 2.47}, "film": {"formula": "SrTiO3", "space_group": "Pm-3m", "lattice_lengths_A": [3.902, 3.902, 3.902], "face": "(100)", "cells_in_the_ending": 1, "outer_planes_before_relaxing": "TiO₂, SrO at 2.0 Å", "hse06_gap_eV": 3.34, "spin_orbit_coupling_included": true, "bare_ionisation_energy_eV": 7.12, "bare_electron_affinity_eV": 3.79}, "fit": "2 cells of SrTiO₃(100) on 1 of BaMoO₄(001), with [01-1] along [100], in 31.2 Å² and 86 atoms; the film is strained by +1.3% and +1.3% in the plane and −0.5% along its normal", "values": {"valence_offset_eV": 1.6, "conduction_offset_eV": -0.59, "work_of_separation_J_per_m2": 1.19, "shortest_distance_across_A": 2.18, "interface_dipole_eV": 0.73, "alignment": "straddling (type I), with the lower conduction edge in SrTiO₃ and the higher valence edge in SrTiO₃"}, "standard_errors": {}, "definitions": {"valence_offset_eV": "The film's valence edge less the substrate's.", "conduction_offset_eV": "The film's conduction edge less the substrate's.", "work_of_separation_J_per_m2": "The energy to part the interface into two relaxed slabs, with the film still strained.", "shortest_distance_across_A": "The shortest distance between an atom of the substrate and one of the film.", "interface_dipole_eV": "How far joining raises the film's levels against the substrate's, from where a common vacuum level puts them."}, "search": ["the learned potential PET-MAD, with D3's dispersion, relaxed 32 placings of 2 pairs of endings, and has a work of separation of 1.23 J/m² for this one", "BaMoO₄ ends, before relaxing and in one cell of its face, in O₂, BaMo at 1.0 Å, O₂ at 2.0 Å", "SrTiO₃ ends, before relaxing and in one cell of its face, in TiO₂, SrO at 2.0 Å"], "other_endings": ["in the same DFT with SrTiO₃ ending in SrO, TiO₂ at 2.0 Å, which ranks 0.29 J/m² behind: valence offset +2.14 eV, conduction offset −0.05 eV, dipole −1.22 eV and work of separation 0.89 J/m²"], "bonding": "shortest distance across 2.18 Å (Ti–O, the film's atom first); contacts within 1.17 times their covalent radii and 0.7 Å of both atoms' shortest: Ti–O 6.4 per nm² at 2.18 Å, O–Ba 3.2 per nm² at 2.61 Å", "structure": {"cell_A": [[5.588, 0.0, 0.0], [0.0, 5.588, 0.0], [0.0, 0.0, 50.4]], "symbols": "O O Ba Mo O O O O Ba Mo O O O O Ba Mo O O O O Ba Mo O O O O Ba Mo O O O O Ba Mo O O Sr O Ti O O Sr O Ti O O Sr O Ti O O Sr O Ti O O Sr O Ti O O Sr O Ti O O Sr O Ti O O Sr O Ti O O Sr O Ti O O Sr O Ti O O", "substrate_atoms": 36, "positions_from_the_learned_potential_A": [[1.22, 3.56, 6.72], [4.35, 2.03, 6.72], [2.79, 5.59, 7.66], [5.58, 2.79, 7.71], [4.81, 4.1, 8.66], [0.78, 1.48, 8.65], [3.49, 1.49, 9.82], [2.09, 4.09, 9.82], [5.59, 0.0, 10.8], [2.79, 2.79, 10.8], [1.5, 2.1, 11.79], [4.09, 3.49, 11.79], [4.09, 0.69, 12.96], [1.5, 4.9, 12.96], [0.0, 2.79, 13.96], [2.79, 0.0, 13.96], [2.1, 1.3, 14.95], [3.49, 4.29, 14.95], [0.69, 4.29, 16.12], [4.9, 1.3, 16.12], [2.79, 2.79, 17.11], [0.0, 0.0, 17.11], [4.29, 4.9, 18.11], [1.3, 0.69, 18.11], [1.3, 3.49, 19.28], [4.29, 2.1, 19.28], [2.82, 0.02, 20.22], [0.01, 2.77, 20.27], [4.83, 4.01, 21.29], [0.66, 1.43, 21.24], [3.48, 1.42, 22.65], [1.95, 3.89, 22.11], [0.08, 5.47, 23.47], [2.63, 2.82, 23.32], [1.23, 2.25, 24.26], [3.67, 3.89, 24.29], [3.73, 1.81, 43.45], [3.7, 4.59, 43.68], [3.73, 4.6, 41.8], [5.11, 0.4, 41.75], [2.32, 0.41, 41.75], [3.72, 1.8, 39.75], [3.71, 4.59, 39.8], [3.71, 4.6, 37.88], [5.11, 0.4, 37.88], [2.32, 0.4, 37.88], [3.71, 1.8, 35.93], [3.71, 4.6, 35.93], [3.71, 4.6, 33.99], [5.11, 0.4, 33.99], [2.32, 0.4, 33.99], [3.71, 1.8, 32.05], [3.71, 4.6, 32.05], [3.61, 4.62, 30.11], [5.2, 0.35, 30.22], [2.41, 0.46, 30.18], [3.63, 1.79, 28.14], [3.81, 4.79, 28.19], [3.54, 4.58, 26.33], [5.2, 0.42, 26.02], [2.39, 0.36, 26.17], [0.94, 4.6, 43.45], [0.91, 1.8, 43.68], [0.94, 1.81, 41.8], [2.32, 3.19, 41.75], [5.11, 3.2, 41.75], [0.93, 4.6, 39.75], [0.92, 1.8, 39.8], [0.92, 1.8, 37.88], [2.32, 3.2, 37.88], [5.11, 3.2, 37.88], [0.92, 4.6, 35.93], [0.92, 1.8, 35.93], [0.92, 1.8, 33.99], [2.32, 3.2, 33.99], [5.11, 3.2, 33.99], [0.92, 4.6, 32.05], [0.92, 1.8, 32.05], [0.81, 1.78, 30.12], [2.3, 3.27, 30.04], [5.09, 3.13, 30.08], [0.82, 4.62, 28.13], [0.91, 1.6, 28.19], [0.78, 1.85, 26.33], [2.32, 3.23, 26.57], [5.14, 3.17, 26.46]], "relaxed_positions_A": [[1.22, 3.56, 6.72], [4.35, 2.03, 6.72], [2.79, 5.59, 7.66], [5.58, 2.79, 7.71], [4.81, 4.1, 8.66], [0.78, 1.48, 8.65], [3.49, 1.49, 9.82], [2.09, 4.09, 9.82], [5.59, 0.0, 10.8], [2.79, 2.79, 10.8], [1.5, 2.1, 11.79], [4.09, 3.49, 11.79], [4.09, 0.69, 12.96], [1.5, 4.9, 12.96], [0.0, 2.79, 13.96], [2.79, 0.0, 13.96], [2.1, 1.3, 14.95], [3.49, 4.29, 14.95], [0.69, 4.29, 16.12], [4.9, 1.3, 16.12], [2.79, 2.79, 17.11], [0.0, 0.0, 17.11], [4.29, 4.9, 18.11], [1.3, 0.69, 18.11], [1.3, 3.49, 19.28], [4.29, 2.1, 19.28], [2.84, 0.01, 20.25], [0.02, 2.76, 20.28], [4.84, 3.99, 21.3], [0.65, 1.4, 21.22], [3.48, 1.4, 22.64], [1.95, 3.85, 22.07], [0.1, 5.44, 23.51], [2.63, 2.8, 23.3], [1.21, 2.25, 24.23], [3.64, 3.9, 24.27], [3.7, 1.82, 43.45], [3.67, 4.6, 43.68], [3.7, 4.62, 41.79], [5.08, 0.41, 41.75], [2.29, 0.42, 41.75], [3.69, 1.82, 39.74], [3.68, 4.6, 39.79], [3.68, 4.61, 37.87], [5.08, 0.42, 37.87], [2.29, 0.42, 37.87], [3.68, 1.81, 35.93], [3.68, 4.61, 35.93], [3.68, 4.61, 33.99], [5.08, 0.42, 33.99], [2.29, 0.42, 33.99], [3.68, 1.81, 32.05], [3.68, 4.61, 32.05], [3.59, 4.63, 30.12], [5.16, 0.37, 30.21], [2.36, 0.47, 30.17], [3.6, 1.81, 28.13], [3.78, 4.8, 28.18], [3.51, 4.6, 26.33], [5.17, 0.44, 25.99], [2.35, 0.38, 26.15], [0.91, 4.62, 43.45], [0.88, 1.81, 43.68], [0.91, 1.82, 41.79], [2.28, 3.21, 41.75], [5.08, 3.21, 41.75], [0.9, 4.61, 39.74], [0.88, 1.81, 39.79], [0.89, 1.81, 37.87], [2.29, 3.21, 37.87], [5.08, 3.21, 37.87], [0.89, 4.61, 35.93], [0.89, 1.81, 35.93], [0.89, 1.81, 33.99], [2.29, 3.21, 33.99], [5.08, 3.21, 33.99], [0.89, 4.61, 32.05], [0.89, 1.81, 32.05], [0.79, 1.79, 30.13], [2.28, 3.27, 30.03], [5.07, 3.15, 30.07], [0.8, 4.63, 28.13], [0.88, 1.61, 28.18], [0.76, 1.87, 26.33], [2.29, 3.24, 26.55], [5.12, 3.19, 26.45]], "largest_force_eV_per_A": 0.03}, "run_times": ["structure search with the learned potential PET-MAD and D3 (86 atoms): 244 s on 16 vCPUs (AMD EPYC).", "r²SCAN+rVV10 potentials and edges of a bulk crystal in our DFT code, 2 runs (5 to 12 atoms): 4 to 6 s each on 16 vCPUs (AMD EPYC).", "HSE06 band edges of a bulk crystal in our DFT code, 2 runs (5 to 12 atoms): 5 to 9 s each on 16 vCPUs (AMD EPYC, Intel Xeon).", "r²SCAN+rVV10 relaxation of a slab in our DFT code, 5 runs (36 to 86 atoms): 32 to 364 s each on 16 vCPUs (AMD EPYC, Intel Xeon).", "r²SCAN+rVV10 single point of a slab in our DFT code, 5 runs (36 to 86 atoms): 13 to 64 s each on 16 vCPUs (AMD EPYC)."]}